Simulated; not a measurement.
{"subject": "a clean grain boundary", "material": "Si (diamond)", "boundary": "Σ35 (513)[11-2] symmetric tilt boundary", "method": "Plane-wave PAW DFT in our DFT code, at 0 K, without vibrations or spin–orbit coupling. The cell is a periodic bicrystal of 68 atoms, with two equivalent boundaries about 16 Å apart. r²SCAN relaxed its atoms (to 0.01 eV/Å, from a shaken start in place of the program's test for saddles) and its third vector, with the other two held at r²SCAN's bulk lattice. The boundary's energy is the bicrystal's excess over the perfect crystal, on the same k-points in the plane. The work of separation is the energy to part one boundary into two faces in the same repeat, so it has no plastic work and no larger reconstruction. The faces are as the cut leaves them, and may keep part of the boundary. r²SCAN relaxed the faces on a coarser mesh, and their energy is on the bicrystal's. The values in HSE06 and PBEsol are single points on r²SCAN's structures, scaled evenly to each method's own bulk volume. The bicrystal's mesh has 8 k-points, a Gaussian smearing of 0.01 eV is extrapolated to none, and the smooth cutoff's middle is 450 eV in r²SCAN, 300 eV in HSE06 and 450 eV in PBEsol. The search for lower electronic states was on for these energies.", "search": "Potentials only proposed the structures. 432 trials, many with annealing, varied the grains' slide and the boundary's number of atoms, in repeats of up to 2 coincidence cells. Most ran on Tersoff's and Kumagai's potentials for silicon, scaled to this lattice, and the learned potential PET-MAD ranked the best. The first two searches, which were independent, ended on the same energy. r²SCAN relaxed 2 candidates, and this is the lowest that ended soundly, or the simplest within 0.003 J/m² plus 0.7% of it. The cut is the weakest that the potential found among 43 flat and wavy ones, with the two weakest compared in r²SCAN.", "lab_check": "Our energies of semiconductors' boundaries have no lab check, as we found no usable measurement in Si or Ge.", "our_tests": "These are of samples from all our crystals. Of 62 boundaries searched again, about three times as long and from other seeds, 4 fell by 3 to 5% in energy and no other by over 1%. In 30, grains 1.7 times as thick changed the energy by 1.3% on average (at most 6.5%), and the excess volume by 0.03 Å (10% of its mean). Relaxing 13 again, with no symmetry and the program's own tolerances and test for saddles, left 12 within 0.5%, while one grain of the other transformed. On six, VASP's r²SCAN was within 3% of our DFT code's in the work of separation, and in the energy within 4%, or 0.003 J/m² for a twin of 0.02.", "doubts": ["Its work of separation is an upper bound, as a larger repeat or a further search may find a weaker cut."], "geometry": {"relation": "The upper grain is the lower one turned by 180° about the boundary's normal.", "disorientation_deg": 34.0, "lower_grain's_directions": {"x": "[11-2]", "y": "[-5 13 4]"}, "r²SCAN_lattice_constants_A": [5.444, 5.444, 5.444], "in_series": ["symmetric tilt about [11-2], at 122.9° (the tilt angle, which is 0° on (1-10))"]}, "boundary_energy_J_m2": {"r²SCAN": 0.454, "HSE06": 0.445, "PBEsol": 0.384}, "work_of_separation_J_m2": {"r²SCAN": 2.96, "HSE06": 3.0, "PBEsol": 2.86}, "agreement": "The methods agree on the sign of the boundary's energy, and span 15% of r²SCAN's value. The methods agree on the sign of the work of separation, and span 5% of r²SCAN's value.", "in_the_RPA": {"method": "The RPA on r²SCAN's orbitals, structure and lattice, with a screening cutoff of 400 eV, beside r²SCAN on the same coarse mesh. Its convergence wasn't tested.", "mesh": [2, 2, 1], "boundary_energy_J_m2": {"RPA": 0.489, "r²SCAN": 0.449}}, "r²SCAN_form": {"about": "A bond joins atoms within 2.95 Å. An atom is disturbed if its nearest shells, of twelve or more atoms, lie, as a root mean square, over a tenth of the shortest bond from their places in either grain. A hole's radius is the distance from its middle to the nearest nucleus. Counts are for one boundary.", "excess_volume_A3_per_A2": 0.1, "repeat_in_coincidence_cells": 1, "repeat's_area_A2": 43.8, "the_boundary's_plane_is": "no mirror or glide plane", "disturbed_atoms_per_nm2": 31.9, "net_bonds_missing_per_nm2": 0.0, "bonds_cut_in_separation_per_nm2": 11.4, "shortest_distances_A": {"bicrystal": {"Si–Si": 2.32}, "bulk": {"Si–Si": 2.36}}, "roomiest_hole's_radius_A": {"bicrystal": 2.73, "bulk": 2.36}}, "r²SCAN_sites": {"about": "The 12 most disturbed of the boundary's unlike sites, and then the bulk's.", "columns": ["element", "height_over_the_boundary_A", "in_each_repeat", "bonds", "shortest_bond_A", "mean_bond_A", "voronoi_volume_A3", "bader_charge_e"], "rows": [["Si", -0.38, 1, 4, 2.32, 2.37, 21.0, -0.05], ["Si", 0.36, 1, 4, 2.35, 2.38, 21.3, -0.01], ["Si", -0.69, 1, 4, 2.33, 2.36, 20.7, -0.06], ["Si", 1.46, 1, 4, 2.32, 2.33, 20.2, 0.02], ["Si", -1.26, 1, 4, 2.33, 2.36, 20.3, -0.02], ["Si", 1.62, 1, 4, 2.34, 2.35, 21.7, -0.04], ["Si", 0.7, 1, 4, 2.32, 2.35, 20.2, -0.01], ["Si", -1.51, 1, 4, 2.33, 2.35, 20.8, 0.02], ["Si", -2.45, 1, 4, 2.33, 2.35, 20.4, 0.02], ["Si", -2.22, 1, 4, 2.33, 2.34, 20.1, 0.06], ["Si", 2.34, 1, 4, 2.34, 2.35, 19.7, -0.01], ["Si", 3.12, 1, 4, 2.33, 2.36, 20.4, 0.02], ["Si", "bulk", null, 4, 2.36, 2.36, 20.2, 0.0]]}, "band_edges_eV": {"about": "The bicrystal's levels are of its sampled k-points alone, which can miss their extremes by tenths of an eV, and a level within about 0.05 eV of an edge can't be told from it. The grains' edges are the perfect crystal's, aligned by the potentials at the atoms in their middles, and where the grains differ, the edge nearer to midgap is taken, and their offset alone narrows the cell's gap. A level beyond its edge, or a gap wider than the crystal's, comes from that sampling or the thin grains, and means only that no level was found in the gap there.", "r²SCAN": {"gap": 1.05, "the_perfect_crystal's_gap": 0.8, "highest_filled_level_over_the_valence_edge": -0.04, "lowest_empty_level_over_the_conduction_edge": 0.22}, "HSE06": {"gap": 1.41, "the_perfect_crystal's_gap": 1.14, "highest_filled_level_over_the_valence_edge": -0.03, "lowest_empty_level_over_the_conduction_edge": 0.24}, "PBEsol": {"gap": 0.74, "the_perfect_crystal's_gap": 0.5, "highest_filled_level_over_the_valence_edge": -0.04, "lowest_empty_level_over_the_conduction_edge": 0.21}}, "r²SCAN_other_forms": [{"repeat_in_coincidence_cells": 2, "boundary_energy_J_m2": 0.522, "excess_volume_A3_per_A2": 0.11}], "r²SCAN_structure": {"about": "The relaxed bicrystal, in Cartesian Å. One boundary lies at z = 15.74, and the other at about 0.", "cell": [[6.668, 0.0, 0.0], [-1.111, 6.575, 0.0], [0.0, 0.0, 31.483]], "atoms": ["Si 2.43 5.34 0.36", "Si 3.62 3.34 0.70", "Si 5.78 3.71 1.46", "Si 0.30 1.70 1.62", "Si 2.49 2.07 2.34", "Si 2.44 6.53 2.43", "Si 5.79 0.32 3.12", "Si 5.80 4.89 3.47", "Si 1.37 5.24 4.10", "Si 2.49 3.19 4.39", "Si 4.70 3.56 5.06", "Si 5.81 1.48 5.20", "Si 1.36 1.85 5.96", "Si 1.38 6.37 6.17", "Si 4.72 0.18 6.84", "Si 4.70 4.69 7.12", "Si 0.26 5.05 7.77", "Si 1.36 2.98 8.04", "Si 3.59 3.37 8.73", "Si 4.72 1.31 8.92", "Si 0.26 1.67 9.66", "Si 0.26 6.17 9.83", "Si 2.47 6.56 10.50", "Si 3.59 4.51 10.80", "Si 5.84 4.85 11.46", "Si 0.26 2.79 11.75", "Si 2.48 3.21 12.44", "Si 3.58 1.12 12.54", "Si 5.79 1.41 13.29", "Si -0.80 5.98 13.52", "Si 1.38 6.49 14.23", "Si 2.47 4.44 14.49", "Si 4.74 4.63 15.06", "Si 5.16 2.28 15.36", "Si 3.12 1.24 16.10", "Si 1.94 3.24 16.44", "Si -0.22 2.86 17.21", "Si 5.26 4.87 17.36", "Si 3.06 4.50 18.08", "Si 3.12 0.04 18.17", "Si -0.23 6.25 18.86", "Si -0.24 1.69 19.21", "Si 4.18 1.33 19.84", "Si 3.06 3.39 20.13", "Si 0.85 3.02 20.81", "Si -0.25 5.09 20.94", "Si 4.20 4.72 21.70", "Si 4.18 0.20 21.91", "Si 0.84 6.39 22.58", "Si 0.85 1.89 22.86", "Si 5.29 1.53 23.51", "Si 4.19 3.59 23.78", "Si 1.97 3.20 24.47", "Si 0.84 5.26 24.66", "Si 5.30 4.91 25.40", "Si 5.30 0.40 25.58", "Si 3.08 0.01 26.24", "Si 1.97 2.07 26.54", "Si -0.28 1.72 27.20", "Si 5.29 3.78 27.49", "Si 3.08 3.36 28.18", "Si 1.97 5.45 28.29", "Si -0.24 5.17 29.03", "Si 6.36 0.60 29.26", "Si 4.17 0.09 29.97", "Si 3.08 2.13 30.23", "Si 0.81 1.94 30.80", "Si 0.40 4.29 31.10"]}, "notes_on_the_results": {"doubts": ["In r²SCAN, HSE06 and PBEsol the cleaved cell is spin-polarised."]}, "run_times": ["search for the boundary's low forms, on Tersoff's potential for silicon (in LAMMPS) and the learned potential PET-MAD: 296 s on 16 vCPUs (AMD EPYC).", "search for the boundary's low forms, on Kumagai's potential for silicon (in LAMMPS) and the learned potential PET-MAD: 293 s on 16 vCPUs (AMD EPYC).", "r²SCAN relaxation of the bulk, in our DFT code (2 atoms): 4 s on 16 vCPUs (AMD EPYC).", "r²SCAN relaxation of one form of the boundary, with single points of it and of the perfect crystal, in our DFT code, 2 runs (68 to 136 atoms): 52 to 81 s each on 16 vCPUs (AMD EPYC, Intel Xeon).", "r²SCAN single points of the bicrystal and the perfect crystal, in our DFT code, 2 runs (68 to 136 atoms): 58 to 62 s each on 16 vCPUs (AMD EPYC).", "search for the weakest cut, on the learned potential PET-MAD (68 atoms): 57 s on 16 vCPUs (AMD EPYC).", "r²SCAN relaxation and single point of the cleaved cell, in our DFT code, 2 runs (68 atoms): 574 to 587 s each on 16 vCPUs (AMD EPYC).", "HSE06 relaxation of the bulk, in our DFT code (2 atoms): 17 s on 16 vCPUs (AMD EPYC).", "HSE06 single points of the bicrystal and the perfect crystal, in our DFT code (68 atoms): 18 s on one H200.", "HSE06 single point of the cleaved cell, in our DFT code (68 atoms): 17 s on one H200.", "PBEsol relaxation of the bulk, in our DFT code (2 atoms): 4 s on 16 vCPUs (AMD EPYC).", "PBEsol single points of the bicrystal and the perfect crystal, in our DFT code (68 atoms): 51 s on 16 vCPUs (AMD EPYC).", "PBEsol single point of the cleaved cell, in our DFT code (68 atoms): 83 s on 16 vCPUs (Intel Xeon).", "r²SCAN and RPA single points of the bicrystal and the perfect crystal, in our DFT code (68 atoms): 181 s on one H200."]}